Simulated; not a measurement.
{"formula": "Y3Mn2Sn7", "space_group": "Cmmm", "property": "magnetic ground state among collinear orders", "method": {"name": "r²SCAN", "program": "dft", "known_error": "On metals of V to Ni other than oxides and halides in our tests, it told rightly whether a magnet has a net moment or is an antiferromagnet in 82 of 96, made strong magnets' net moments 14% too large on average, and gave moments to 13 of 22 that have no magnetic order. Its competing phases and elements may have used any of our builds. Put on one zero, their energies agreed within 0.13 meV per atom in nine of ten, but about one magnetic run in fifty ended in another state."}, "notes": ["The moments are spins alone, and a site's is that within a sphere whose radius is about 0.4 of its atom's shortest bond.", "A label such as Sn2 counts that element's sites, in the structure's order.", "The values with spin–orbit coupling rest on a further run, with no atom moved and the spins started along c. All the others leave it out.", "Plain r²SCAN's moments in the antiferromagnetic metals that we tested were about right where the measured ones are large, but 1 to 2 μB too high where those are about 2 μB or less. Plain r²SCAN also gives moments, small or large, to many metals that have no magnetic order."], "caution": "Some of these results are doubtful; see the notes after them.", "structure": {"cell": {"a": 4.806, "b": 27.776, "c": 4.454}, "sites": [["Y", "2a", 0, 0, 0], ["Y", "4j", 0, 0.3158, 0.5], ["Mn", "4i", 0, 0.1301, 0], ["Sn", "2c", 0.5, 0, 0.5], ["Sn", "4i", 0, 0.2222, 0], ["Sn", "4i", 0, 0.4091, 0], ["Sn", "4j", 0, 0.0833, 0.5]], "relaxed_in": "r²SCAN", "starting_structure": "a guess, made by putting other elements into a known structure and scaling its cell"}, "values": {"magnetic_order": "antiferromagnetic", "kind_of_order_is_decided_in_this_method": true, "net_moment_μB_per_formula_unit": 0.0, "site_moments_μB": {"Mn": [3.35, -3.35], "Sn2": [0.03, -0.03], "Sn4": [0.05, -0.05]}, "with_spin_orbit": {"sizes_of_spin_moments_μB": {"Mn": 3.36}}, "without_it_on_the_same_k_points": {"sizes_of_spin_moments_μB": {"Mn": 3.36}}, "list_of_orders": [{"order": "the ground state's order (spins opposed in none of the Mn–Mn pairs at 4.50 Å, all at 4.80 Å, none at 7.06 Å and half at 7.12 Å)", "energy_meV_per_magnetic_atom": -94}, {"order": "spins opposed in all of the Mn–Mn pairs at 4.50 Å, all at 4.80 Å, none at 7.06 Å and half at 7.12 Å", "energy_meV_per_magnetic_atom": -71}, {"order": "spins opposed in all of the Mn–Mn pairs at 4.50 Å, none at 4.80 Å, none at 7.06 Å and all at 7.12 Å", "energy_meV_per_magnetic_atom": -60}, {"order": "spins opposed in all of the Mn–Mn pairs at 4.50 Å, none at 4.80 Å, none at 7.06 Å and none at 7.12 Å", "energy_meV_per_magnetic_atom": -43}, {"order": "parallel spins", "energy_meV_per_magnetic_atom": 0}]}, "ground_state": {"method": "r²SCAN", "program": "dft", "energy_above_hull_meV_per_atom": 147}, "notes_on_the_results": {"notes": ["By their coarse meshes of k-points, the list's energies can be several meV off.", "Spins are parallel out to 4.45 Å, and opposed in all of the Mn–Mn pairs at 4.81 Å and in all at 6.55 Å. The spins form (110) layers 1.2 to 3.5 Å apart, two up and two down.", "This is the lowest state found from 12 collinear starts. The list's distances and energies, per Mn, are from rougher runs with fewer k-points, on the structure relaxed from parallel spins. With the two compared states relaxed and with the full k-points, this state lies 103 meV per Mn below parallel spins. The list leaves out further states, from −39 up."]}}